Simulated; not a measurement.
{"series": "Adsorption of C4F8 on fluorinated crystalline oxides", "what_changes": "the oxide", "about": "These values are gathered from the members' own records, and the series may have further members that aren't given here. A pair of members is compared in the methods that have both. The methods disagree on it if two put it in opposite orders, each by more than any stated margin, and it's otherwise too close to tell if one is within that margin. Signs are counted likewise. A percentage is null where the mean size is within the margin. Agreement between methods doesn't show that they're right.", "quantities": [{"quantity": "adsorption energy, in eV", "methods_and_checks": ["Plane-wave PAW DFT, with one adsorbate in a periodic slab's cell. A learned potential proposed the poses, r²SCAN+rVV10 relaxed the best, and the other functionals took its lowest structure, which they relaxed again on metals and left as it was elsewhere, so another form may be lower in them. Each value is for the lowest structure found in which the adsorbate stays whole, counted from the clean slab and the free adsorbate, and is negative for binding. A member that reacted in every start, or in effect in its lowest structure, is missing. Reactions weren't searched for and no barrier was calculated, so a member with no remark on a lower product may be only metastable too. Members can also differ in their cell, as each one's coverage shows, and unlike surfaces in their slab's thickness and in how fully they're ended."], "members": [{"member": "fluorinated α-Al₂O₃(0001), with 15.3 bridging F per nm²", "note": "0.7 per nm²; no bond to the surface; its class is unchecked against measurements", "r²SCAN+rVV10": -0.33, "rev-vdW-DF2": -0.23, "RPBE-D3": -0.19, "HSE06-D3": -0.26, "ωB97M-V": -0.32}, {"member": "α-cristobalite SiO₂(101) with 4.9 F per nm²", "note": "0.6 per nm²; no bond to the surface; its class is unchecked against measurements", "r²SCAN+rVV10": -0.41, "rev-vdW-DF2": -0.28, "RPBE-D3": -0.21, "HSE06-D3": -0.28, "ωB97M-V": -0.39}, {"member": "fluorinated anatase TiO₂(101), with 5.2 terminal F and 5.2 bridging F per nm²", "note": "0.9 per nm²; no bond to the surface; its class is unchecked against measurements", "r²SCAN+rVV10": -0.39, "rev-vdW-DF2": -0.23, "RPBE-D3": -0.17, "HSE06-D3": -0.29, "ωB97M-V": -0.36}, {"member": "fluorinated wurtzite ZnO(10-10), with 11.9 F per nm²", "note": "0.7 per nm²; no bond to the surface; counted from a metastable form of the clean slab; its class is unchecked against measurements", "r²SCAN+rVV10": -0.58, "rev-vdW-DF2": -0.33, "RPBE-D3": -0.21, "HSE06-D3": -0.35, "ωB97M-V": -0.52}, {"member": "fluorinated β-Ga₂O₃(010), with 2.9 terminal F and 8.7 bridging F per nm²", "note": "0.7 per nm²; no bond to the surface; counted from a metastable form of the clean slab; its class is unchecked against measurements", "r²SCAN+rVV10": -0.72, "rev-vdW-DF2": -0.44, "RPBE-D3": -0.23, "HSE06-D3": -0.44, "ωB97M-V": -0.67}, {"member": "fluorinated bixbyite Y₂O₃(111), with 3.1 bridging F per nm²", "note": "0.5 per nm²; F bonded to the surface's Y at 2.67 Å; its class is unchecked against measurements", "r²SCAN+rVV10": -0.65, "rev-vdW-DF2": -0.44, "RPBE-D3": -0.28, "HSE06-D3": -0.53, "ωB97M-V": -0.64}, {"member": "fluorinated monoclinic ZrO₂(-111), with 18.0 F per nm²", "note": "0.8 per nm²; F partly bonded to the surface's Zr at 2.82 Å; counted from a metastable form of the clean slab; its class is unchecked against measurements", "r²SCAN+rVV10": -0.5, "rev-vdW-DF2": -0.3, "RPBE-D3": -0.13, "HSE06-D3": -0.36, "ωB97M-V": -0.5}, {"member": "fluorinated bixbyite In₂O₃(111), with 3.4 bridging F per nm²", "note": "0.6 per nm²; F partly bonded to the surface's In at 2.63 Å; its class is unchecked against measurements", "r²SCAN+rVV10": -0.61, "rev-vdW-DF2": -0.35, "RPBE-D3": -0.21, "HSE06-D3": -0.42, "ωB97M-V": -0.59}, {"member": "fluorinated rutile SnO₂(110), with 4.7 terminal F and 4.7 bridging F per nm²", "note": "0.8 per nm²; no bond to the surface; its class is unchecked against measurements", "r²SCAN+rVV10": -0.51, "rev-vdW-DF2": -0.29, "RPBE-D3": -0.16, "HSE06-D3": -0.32, "ωB97M-V": -0.48}, {"member": "fluorinated monoclinic HfO₂(-111), with 18.3 F per nm²", "note": "0.8 per nm²; F partly bonded to the surface's Hf at 2.85 Å; counted from a metastable form of the clean slab; its class is unchecked against measurements", "r²SCAN+rVV10": -0.5, "rev-vdW-DF2": -0.29, "RPBE-D3": -0.13, "HSE06-D3": -0.36, "ωB97M-V": -0.5}], "agreement": {"margin": 0.05, "all methods": {"on_each_member's_sign": {"agree": 10, "disagree": 0}, "on_each_pair's_order": {"agree": 12, "disagree": 5, "too_close_to_tell": 28}}, "rev-vdW-DF2 against r²SCAN+rVV10": {"on_each_member's_sign": {"agree": 10, "disagree": 0}, "on_each_pair's_order": {"agree": 28, "disagree": 0, "too_close_to_tell": 17}, "mean_difference": 0.202, "mean_absolute_difference_as_percent_of_the_mean_size": 38.8, "mean_absolute_difference_in_changes_between_members_as_percent_of_their_mean_size": 46.2}, "RPBE-D3 against r²SCAN+rVV10": {"on_each_member's_sign": {"agree": 10, "disagree": 0}, "on_each_pair's_order": {"agree": 15, "disagree": 4, "too_close_to_tell": 26}, "mean_difference": 0.328, "mean_absolute_difference_as_percent_of_the_mean_size": 63.1, "mean_absolute_difference_in_changes_between_members_as_percent_of_their_mean_size": 81.5}, "HSE06-D3 against r²SCAN+rVV10": {"on_each_member's_sign": {"agree": 10, "disagree": 0}, "on_each_pair's_order": {"agree": 30, "disagree": 1, "too_close_to_tell": 14}, "mean_difference": 0.159, "mean_absolute_difference_as_percent_of_the_mean_size": 30.6, "mean_absolute_difference_in_changes_between_members_as_percent_of_their_mean_size": 50.6}, "ωB97M-V against r²SCAN+rVV10": {"on_each_member's_sign": {"agree": 10, "disagree": 0}, "on_each_pair's_order": {"agree": 34, "disagree": 0, "too_close_to_tell": 11}, "mean_difference": 0.023, "mean_absolute_difference_as_percent_of_the_mean_size": 4.4, "mean_absolute_difference_in_changes_between_members_as_percent_of_their_mean_size": 16.0}}}]}